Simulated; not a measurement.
{"material": "I-42m Cu₂CdGeTe₄(001) on Pnma BaCeO₃(010)", "family": "junctions of semiconductors and insulators", "design": {"substrate": "BaCeO3", "film": "Cu2CdGeTe4", "fit": 1}, "method": "One abrupt interface between two stoichiometric slabs in vacuum, at 0 K, with the film strained to the substrate. Indices are on the axes of each space group's standard setting. Each crystal was relaxed beforehand in r²SCAN+rVV10 in VASP. The learned potential PET-MAD ranked its faces and endings, and with D3 chose the arrangement, and but for magnetic metals and some other magnets set the film's thinning and inner displacements and each slab's far face, which DFT holds as they are. r²SCAN+rVV10 in our DFT code (PAW, 480 eV, dipole correction) relaxed up to 6 Å on each side of the interface, and the same atoms of each slab alone, for up to three pairs of endings. The values are those of the pair with the highest work of separation less the cost of its two cuts, which is the potential's less what the bare slabs gain in DFT. Band edges are those of the unstrained bulk crystals in HSE06, plus any spin–orbit shift from r²SCAN in VASP, lined up by the atoms' potentials in each slab's middle, and followed to the interface along any field there.", "check_against_measurements": {"summary": "The valence offsets were compared with published measurements on 103 pairs, whatever face was measured, and the conduction offsets on 40, many of them derived from measured gaps. They were 0.91 and 0.93 eV off (root mean square). Half of the valence offsets were within 0.38 eV, but 19 missed by over 1 eV, and the worst by 3.9 eV. Sorted afterwards, those with a face that is said to be made neutral by a partly filled plane, or with a warning of a field, did no better than predicting no change, and those with a gap of over 6 eV were about 1.2 eV off. The work and the dipole are unchecked. About a fifth of the library was added after this comparison: most of its magnets, ordered alloys and semimetals, every crystal of over 24 atoms, and those with Pr, Nd or a noble gas.", "properties": {"valence offset": {"bar": "missed, with a mean error in a change of 0.92 eV, against a bar of 0.35 and 1.76 for predicting no change", "least_change_taken_as_resolved": "0.95 eV"}, "conduction offset": {"bar": "missed, with a mean error in a change of 0.70 eV, against a bar of 0.35 and 1.42 for predicting no change", "least_change_taken_as_resolved": "0.95 eV"}}}, "warnings": ["Spin–orbit coupling may close or invert Cu₂CdGeTe₄'s gap, which these edges don't allow for, so they may be out by a few tenths of an eV.", "Nothing tests how far the two crystals would react in time, or whether this interface could be grown. Other faces, endings or oxygen contents can give very different values."], "caution": "Some of these results are doubtful; see the notes after them.", "substrate": {"formula": "BaCeO3", "space_group": "Pnma", "lattice_lengths_A": [6.209, 8.765, 6.233], "face": "(010)", "cells_in_the_ending": 1, "outer_planes_before_relaxing": "Ba₂O₂, O₂ at 1.8 Å, Ce₂ at 2.2 Å, O₂ at 2.6 Å", "on_the_relaxed_bare_face": "each element's outermost atom lies at a depth of 0.0 Å for O, 0.1 Å for Ba and 2.1 Å for Ce", "hse06_gap_eV": 3.9, "r2scan_rvv10_gap_without_spin_orbit_coupling_eV": 2.53, "spin_orbit_coupling_included": true, "bare_ionisation_energy_eV": 4.49, "bare_electron_affinity_eV": 0.59}, "film": {"formula": "Cu2CdGeTe4", "space_group": "I-42m", "lattice_lengths_A": [6.153, 6.153, 11.938], "face": "(001)", "cells_in_the_ending": 1, "outer_planes_before_relaxing": "Cu, Te₂ at 1.3 Å, CdGe at 3.0 Å (the cut goes through a plane of Cu₂, and leaves it partly filled, with Cu)", "on_the_relaxed_bare_face": "each element's outermost atom lies at a depth of 0.0 Å for Cu, 0.0 Å for Te, 1.6 Å for Cd and 1.7 Å for Ge", "note": "The lattice lengths are the unstrained crystal's, and the bare levels the strained film's.", "hse06_gap_eV": 0.53, "r2scan_rvv10_gap_without_spin_orbit_coupling_eV": 0.16, "spin_orbit_coupling_included": true, "bare_ionisation_energy_eV": 4.86, "bare_electron_affinity_eV": 4.34}, "fit": "1 cell of Cu₂CdGeTe₄(001) on 1 of BaCeO₃(010), with [100] along [100], in 38.7 Å² and 82 atoms; the film is strained by +1.3% and +0.9% in the plane and −1.5% along its normal", "values": {"valence_offset_eV": 1.56, "conduction_offset_eV": -1.81, "work_of_separation_J_per_m2": 0.75, "shortest_distance_across_A": 1.89, "interface_dipole_eV": 1.94, "alignment": "straddling (type I), with the lower conduction edge in Cu₂CdGeTe₄ and the higher valence edge in Cu₂CdGeTe₄"}, "standard_errors": {}, "definitions": {"valence_offset_eV": "The film's valence edge less the substrate's.", "conduction_offset_eV": "The film's conduction edge less the substrate's.", "work_of_separation_J_per_m2": "The energy to part the interface into two relaxed slabs, with the film still strained.", "shortest_distance_across_A": "The shortest distance between an atom of the substrate and one of the film.", "interface_dipole_eV": "How far joining raises the film's levels against the substrate's, from where a common vacuum level puts them."}, "search": ["the learned potential PET-MAD, with D3's dispersion, relaxed 32 placings of 2 pairs of endings, and has a work of separation of 0.84 J/m² for this one", "BaCeO₃ ends, before relaxing and in one cell of its face, in Ba₂O₂, O₂ at 1.8 Å, Ce₂ at 2.2 Å, O₂ at 2.6 Å", "Cu₂CdGeTe₄ ends, before relaxing and in one cell of its face, in Cu, Te₂ at 1.3 Å, CdGe at 3.0 Å (the cut goes through a plane of Cu₂, and leaves it partly filled, with Cu)"], "other_endings": ["in the same DFT with BaCeO₃ ending in O₂, Ce₂ at 0.4 Å, O₂ at 0.7 Å, Ba₂O₂ at 2.6 Å, which ranks 0.02 J/m² behind: valence offset +1.37 eV, conduction offset −2.00 eV, dipole +1.38 eV and work of separation 0.71 J/m², with a bare ionisation energy of 4.86 eV for BaCeO₃ and Cu–O nearest across (its joined cell's furthest atom, of O, moved 0.60 Å; less sure, for a rearranged bare slab)"], "bonding": "shortest distance across 1.89 Å (Cu–O, the film's atom first); contacts within 1.17 times their covalent radii and 0.7 Å of both atoms' shortest: Cu–O 2.6 per nm² at 1.89 Å, Te–Ba 10.3 per nm² at 3.66–4.00 Å", "structure": {"cell_A": [[6.209, 0.0, 0.0], [0.0, 6.233, 0.0], [0.0, 0.0, 57.6]], "symbols": "O O Ce Ce O O Ba Ba O O O O Ce Ce O O Ba Ba O O O O Ce Ce O O Ba Ba O O O O Ce Ce O O Ba Ba O O O O Ce Ce O O Ba Ba O O Cu Te Te Cd Ge Te Te Cu Cu Te Te Cd Ge Te Te Cu Cu Te Te Cd Ge Te Te Cu Cu Te Te Cd Ge Te Te Cu", "substrate_atoms": 50, "positions_from_the_learned_potential_A": [[4.6, 4.71, 7.0], [1.5, 4.64, 7.01], [3.08, 3.14, 7.02], [6.18, 6.21, 7.02], [1.54, 1.55, 7.38], [4.65, 1.57, 7.37], [6.16, 3.11, 9.07], [3.06, 0.01, 9.07], [3.13, 3.5, 9.17], [0.02, 5.85, 9.17], [4.42, 1.34, 11.05], [1.32, 1.78, 11.04], [0.0, 0.0, 11.36], [3.1, 3.12, 11.36], [1.74, 4.86, 11.73], [4.84, 4.49, 11.73], [0.14, 3.16, 13.55], [3.24, 6.19, 13.55], [3.0, 2.62, 13.55], [6.11, 0.5, 13.55], [4.84, 4.49, 15.37], [1.74, 4.86, 15.37], [3.1, 3.12, 15.74], [0.0, 0.0, 15.74], [1.37, 1.74, 16.12], [4.47, 1.38, 16.12], [6.07, 3.08, 17.94], [2.97, 0.04, 17.94], [3.21, 3.61, 17.94], [0.1, 5.74, 17.94], [4.47, 1.38, 19.75], [1.37, 1.74, 19.75], [0.0, 0.0, 20.13], [3.1, 3.12, 20.13], [1.74, 4.86, 20.5], [4.84, 4.49, 20.5], [0.16, 3.16, 22.33], [3.26, 6.2, 22.32], [2.99, 2.62, 22.31], [6.07, 0.5, 22.3], [4.92, 4.38, 24.2], [1.82, 4.93, 24.12], [3.08, 3.11, 24.53], [6.18, 0.01, 24.54], [1.25, 1.87, 24.9], [4.34, 1.29, 24.93], [6.01, 3.21, 26.67], [2.82, 6.23, 26.71], [3.24, 3.59, 26.7], [0.25, 5.69, 26.54], [6.06, 0.29, 50.6], [4.5, 2.14, 50.57], [1.43, 4.69, 50.57], [2.97, 0.3, 49.01], [6.07, 3.42, 48.9], [4.61, 4.9, 47.31], [1.34, 1.93, 47.31], [2.97, 3.42, 46.0], [6.07, 0.3, 46.01], [1.5, 5.07, 44.68], [4.43, 1.77, 44.69], [6.08, 3.41, 43.06], [2.97, 0.3, 43.06], [1.51, 1.76, 41.43], [4.44, 5.07, 41.44], [6.07, 0.3, 40.12], [2.97, 3.42, 40.12], [4.61, 1.95, 38.8], [1.32, 4.88, 38.81], [2.97, 0.3, 37.18], [6.08, 3.41, 37.18], [4.62, 4.88, 35.55], [1.33, 1.95, 35.56], [2.97, 3.42, 34.24], [6.07, 0.3, 34.24], [1.49, 5.05, 32.93], [4.44, 1.78, 32.92], [6.07, 3.41, 31.28], [2.99, 0.27, 31.33], [1.49, 1.7, 29.67], [4.51, 5.16, 29.68], [3.0, 3.33, 28.58]], "relaxed_positions_A": [[4.6, 4.71, 7.0], [1.5, 4.64, 7.01], [3.08, 3.14, 7.02], [6.18, 6.21, 7.02], [1.54, 1.55, 7.38], [4.65, 1.57, 7.37], [6.16, 3.11, 9.07], [3.06, 0.01, 9.07], [3.13, 3.5, 9.17], [0.02, 5.85, 9.17], [4.42, 1.34, 11.05], [1.32, 1.78, 11.04], [0.0, 0.0, 11.36], [3.1, 3.12, 11.36], [1.74, 4.86, 11.73], [4.84, 4.49, 11.73], [0.14, 3.16, 13.55], [3.24, 6.19, 13.55], [3.0, 2.62, 13.55], [6.11, 0.5, 13.55], [4.84, 4.49, 15.37], [1.74, 4.86, 15.37], [3.1, 3.12, 15.74], [0.0, 0.0, 15.74], [1.37, 1.74, 16.12], [4.47, 1.38, 16.12], [6.07, 3.08, 17.94], [2.97, 0.04, 17.94], [3.21, 3.61, 17.94], [0.1, 5.74, 17.94], [4.47, 1.38, 19.75], [1.37, 1.74, 19.75], [0.0, 0.0, 20.13], [3.1, 3.12, 20.13], [1.74, 4.86, 20.5], [4.84, 4.49, 20.5], [0.15, 3.15, 22.32], [3.25, 6.2, 22.31], [2.99, 2.63, 22.32], [6.09, 0.47, 22.32], [4.96, 4.34, 24.26], [1.87, 4.95, 24.19], [3.08, 3.1, 24.53], [6.18, 0.0, 24.54], [1.25, 1.86, 24.89], [4.33, 1.27, 24.89], [6.01, 3.21, 26.61], [2.83, 6.21, 26.62], [3.21, 3.54, 26.74], [0.22, 5.71, 26.56], [6.07, 0.34, 50.64], [4.51, 2.19, 50.61], [1.44, 4.74, 50.61], [2.98, 0.35, 49.05], [6.08, 3.46, 48.94], [4.61, 4.95, 47.35], [1.35, 1.98, 47.35], [2.98, 3.47, 46.04], [6.08, 0.35, 46.05], [1.51, 5.12, 44.73], [4.44, 1.81, 44.73], [6.08, 3.46, 43.11], [2.98, 0.35, 43.1], [1.52, 1.81, 41.48], [4.45, 5.11, 41.48], [6.08, 0.35, 40.16], [2.98, 3.47, 40.17], [4.62, 2.0, 38.85], [1.33, 4.93, 38.85], [2.98, 0.34, 37.22], [6.09, 3.46, 37.22], [4.62, 4.93, 35.6], [1.34, 2.0, 35.6], [2.98, 3.47, 34.28], [6.08, 0.35, 34.29], [1.5, 5.1, 32.97], [4.46, 1.83, 32.97], [6.09, 3.46, 31.29], [3.0, 0.33, 31.38], [1.52, 1.74, 29.71], [4.5, 5.22, 29.72], [3.04, 3.4, 28.62]], "largest_force_eV_per_A": 0.019}, "notes_on_the_results": {"known_limit": "Our DFT code often warns that a k-mesh, which is shifted off Γ, lacks the crystal's symmetry. For 107 bulk crystals with that warning, the HSE06 gaps were within 0.1 eV of VASP's. Its effect on the slabs is untested. ", "warnings": ["Cu₂CdGeTe₄'s bare levels, and so the dipole, are those of its partly filled plane, and may be far from a real surface's. So may the line-up, where the crystals hardly bond.", "Alone, the slab of Cu₂CdGeTe₄ has rearranged, moving an atom of Cu by 1.2 Å. Its bare levels are that slab's, and the work is measured against it."]}, "run_times": ["structure search with the learned potential PET-MAD and D3 (82 atoms): 253 s on 16 vCPUs (AMD EPYC).", "r²SCAN+rVV10 potentials and edges of a bulk crystal in our DFT code (20 atoms): 60 s on 16 vCPUs (Intel Xeon).", "HSE06 band edges of a bulk crystal in our DFT code (20 atoms): 95 s on 60 vCPUs (AMD EPYC).", "r²SCAN+rVV10 potentials and edges of a bulk crystal in our DFT code (8 atoms): 7 s on 16 vCPUs (AMD EPYC).", "HSE06 band edges of a bulk crystal in our DFT code (8 atoms): 37 s on 16 vCPUs (AMD EPYC).", "r²SCAN+rVV10 relaxation of a slab in our DFT code, 6 runs (50 to 82 atoms): 990 to 4,704 s each on 16 vCPUs (AMD EPYC, Intel Xeon).", "r²SCAN+rVV10 single point of a slab in our DFT code, 4 runs (50 to 82 atoms): 254 to 967 s each on 16 vCPUs (AMD EPYC, Intel Xeon).", "r²SCAN+rVV10 relaxation of a slab in our DFT code (32 atoms): 105 s on 16 vCPUs (AMD EPYC).", "r²SCAN+rVV10 single point of a slab in our DFT code (32 atoms): 24 s on 16 vCPUs (AMD EPYC)."]}